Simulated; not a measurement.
{"formula": "Y3CmZr4O14", "space_group": "R-3m", "property": "effective masses", "method": {"name": "r²SCAN without spin–orbit coupling or phonons, as the bare bands' conductivity masses, averaged over each edge's carriers at 300 K", "program": "The DFT code and BoltzTraP2 26.3.1"}, "notes": ["A carrier's mass is the harmonic mean over directions.", "The distance to the next band is the least at one k-point, among the states within 0.1 eV of the edge.", "A density-of-states mass is that of one band with both spins which would hold as many carriers.", "The moments are held in their order, which a real crystal may have lost at 300 K. Another order, even of nearly the same energy, can halve or double a heavy mass.", "Values are capped at 50 mₑ. A heavier mass is only rough, and the interpolation's noise can make it far too light.", "In reality an actinide's 5f bands are much changed by spin–orbit coupling and by correlation, which are left out, so the figures for any edge that is made of them are only a rough guide.", "Coordinates of k are in the reciprocal axes of the conventional cell.", "The remaining notes are on the crystal's structure and ground state.", "Nearly all the compounds of Cm from which the hull is built are copies of like elements' compounds, so a missing competing phase is likelier than usual.", "The gap in r²SCAN is typically 20 to 30% too narrow, by our tests.", "With spin–orbit coupling a gap in r²SCAN is usually too narrow, so it needn't be nearer the real one than the gap without.", "r²SCAN can choose the wrong magnetic order, or give one to a crystal that really has none."], "caution": "Some of these results are doubtful; see the notes after them.", "values": {"electron_mass_mₑ": 0.74, "electron_masses_by_direction_mₑ": {"in the ab plane": 0.74, "along c": 0.76}, "electron_density_of_states_mass_mₑ": 0.5, "effective_density_of_conduction_states_at_300_K_per_cm3": 8.9e+18, "conduction_bottom_at": "Γ", "distance_to_the_next_conduction_band_of_its_spin_eV": 1.4, "distance_to_the_conduction_bottom_of_the_other_spin_eV": 0.04, "hole_mass_mₑ": 8.7, "hole_masses_by_direction_mₑ": {"in the ab plane": 6.1, "along c": "over 50"}, "hole_density_of_states_mass_mₑ": 10, "effective_density_of_valence_states_at_300_K_per_cm3": 8e+20, "valence_top_at": "zone-boundary point k = (0, 0.5, 1)", "distance_to_the_next_valence_band_of_its_spin_eV": 0.37, "distance_to_the_valence_top_of_the_other_spin_eV": 0.86}, "structure": {"cell": {"a": 7.455, "c": 18.244}, "sites": [["Y", "9d", 0.5, 0, 0.5], ["Cm", "3a", 0, 0, 0], ["Zr", "3b", 0, 0, 0.5], ["Zr", "9e", 0.5, 0, 0], ["O", "6c", 0, 0, 0.1288], ["O", "18h", 0.1424, 0.8576, 0.4462], ["O", "18h", 0.1417, 0.8583, 0.6972]], "relaxed_in": "r²SCAN", "starting_structure": "a guess, made by putting other elements into another crystal's structure, with its cell estimated from like compounds, by learned potentials and a fit to DFT's volumes"}, "ground_state": {"method": "r²SCAN", "program": "dft", "energy_above_hull_meV_per_atom": 42, "magnetic_order": "ferromagnetic", "kind_of_order_is_decided_in_this_method": false}, "notes_on_the_results": {"notes": ["Holes, whose edge lies at the zone-boundary point k = (0, 0.5, 1): 6.14 mₑ in the ab plane and 56 along c, with a harmonic mean of 8.73. Their density-of-states mass, that of one band with both spins which would hold as many carriers as all their valleys do, is 10.1 mₑ. At the edge's own wavevector, the next band of its spin lies 0.49 eV lower. Among the states within 0.1 eV of the edge, that vertical distance falls to about 0.37 eV. The other spin's edge lies about 0.86 eV lower.", "The remaining notes are on the crystal's structure and ground state.", "The magnetic order is undecided, since the lowest states are too close to rank with confidence. The spins lie 7.5 Å or more apart and hardly couple, so they would be paramagnetic at all but the lowest temperatures."], "on_the_method": {"known_error": "We have no test on magnets or on bands as narrow as its holes', whose masses depend strongly on the functional, and whose real carriers often hop as small polarons."}}, "run_times": {"this_property": ["r²SCAN single point with band energies, 5 runs (22 atoms, 128 k-points, spin-polarised): from 23 s (bands at 59 k-points) to 62 s (bands at 320 k-points) on 16 vCPUs, summing to 3.4 min.", "BoltzTraP2, band interpolation and Boltzmann transport (22 atoms, 4 bands, 230 irreducible k-points): 4 s on 4 vCPUs (AMD EPYC).", "Together these used 55 vCPU-minutes."]}}